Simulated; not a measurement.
{"material": "P6₃22 BaAl₂O₄(0001) on P6₃/mmc BN(0001)", "family": "junctions of semiconductors and insulators", "design": {"substrate": "BN", "film": "BaAl2O4", "fit": 1}, "method": "One abrupt interface between two stoichiometric slabs in vacuum, at 0 K, with the film strained to the substrate. Indices are on the axes of each space group's standard setting. Each crystal was relaxed beforehand in r²SCAN+rVV10 in VASP. The learned potential PET-MAD ranked its faces and endings, and with D3 chose the arrangement, and but for magnetic metals and some other magnets set the film's thinning and inner displacements and each slab's far face, which DFT holds as they are. r²SCAN+rVV10 in our DFT code (PAW, 480 eV, dipole correction) relaxed up to 6 Å on each side of the interface, and the same atoms of each slab alone, for up to three pairs of endings. The values are those of the pair with the highest work of separation less the cost of its two cuts, which is the potential's less what the bare slabs gain in DFT. Band edges are those of the unstrained bulk crystals in HSE06, plus any spin–orbit shift from r²SCAN in VASP, lined up by the atoms' potentials in each slab's middle, and followed to the interface along any field there.", "check_against_measurements": {"summary": "The valence offsets were compared with published measurements on 103 pairs, whatever face was measured, and the conduction offsets on 40, many of them derived from measured gaps. They were 0.91 and 0.93 eV off (root mean square). Half of the valence offsets were within 0.38 eV, but 19 missed by over 1 eV, and the worst by 3.9 eV. Sorted afterwards, those with a face that is said to be made neutral by a partly filled plane, or with a warning of a field, did no better than predicting no change, and those with a gap of over 6 eV were about 1.2 eV off. The work and the dipole are unchecked. About a fifth of the library was added after this comparison: most of its magnets, ordered alloys and semimetals, every crystal of over 24 atoms, and those with Pr, Nd or a noble gas.", "properties": {"valence offset": {"bar": "missed, with a mean error in a change of 0.92 eV, against a bar of 0.35 and 1.76 for predicting no change", "least_change_taken_as_resolved": "0.95 eV"}, "conduction offset": {"bar": "missed, with a mean error in a change of 0.70 eV, against a bar of 0.35 and 1.42 for predicting no change", "least_change_taken_as_resolved": "0.95 eV"}}}, "warnings": ["Nothing tests how far the two crystals would react in time, or whether this interface could be grown. Other faces, endings or oxygen contents can give very different values."], "substrate": {"formula": "BN", "space_group": "P6_3/mmc", "lattice_lengths_A": [2.502, 2.502, 6.471], "face": "(0001)", "cells_in_the_ending": 1, "outer_planes_before_relaxing": "BN, BN at 3.2 Å", "on_the_relaxed_bare_face": "each element's outermost atom lies at a depth of 0.0 Å for B and 0.0 Å for N", "hse06_gap_eV": 5.52, "r2scan_rvv10_gap_without_spin_orbit_coupling_eV": 4.72, "spin_orbit_coupling_included": false, "bare_ionisation_energy_eV": 6.58, "bare_electron_affinity_eV": 1.07}, "film": {"formula": "BaAl2O4", "space_group": "P6_322", "lattice_lengths_A": [5.183, 5.183, 8.867], "face": "(0001)", "cells_in_the_ending": 1, "outer_planes_before_relaxing": "BaO, Al at 1.7 Å, O₃ at 2.2 Å, Al at 2.7 Å", "on_the_relaxed_bare_face": "each element's outermost atom lies at a depth of 0.0 Å for O, 0.2 Å for Ba and 1.7 Å for Al", "note": "The lattice lengths are the unstrained crystal's, and the bare levels the strained film's.", "hse06_gap_eV": 5.63, "r2scan_rvv10_gap_without_spin_orbit_coupling_eV": 4.43, "spin_orbit_coupling_included": true, "bare_ionisation_energy_eV": 6.01, "bare_electron_affinity_eV": 0.38}, "fit": "3 cells of BaAl₂O₄(0001) on 13 of BN(0001), with [01-10] along [7-5-20], in 70.5 Å² and 261 atoms; the film is strained by +0.5% and +0.5% in the plane and −0.1% along its normal", "values": {"valence_offset_eV": -1.04, "conduction_offset_eV": -0.93, "work_of_separation_J_per_m2": 0.44, "shortest_distance_across_A": 1.5, "interface_dipole_eV": -1.62, "alignment": "staggered (type II), with the lower conduction edge in BaAl₂O₄ and the higher valence edge in BN"}, "standard_errors": {}, "definitions": {"valence_offset_eV": "The film's valence edge less the substrate's.", "conduction_offset_eV": "The film's conduction edge less the substrate's.", "work_of_separation_J_per_m2": "The energy to part the interface into two relaxed slabs, with the film still strained.", "shortest_distance_across_A": "The shortest distance between an atom of the substrate and one of the film.", "interface_dipole_eV": "How far joining raises the film's levels against the substrate's, from where a common vacuum level puts them."}, "search": ["the learned potential PET-MAD, with D3's dispersion, relaxed 64 placings of 2 pairs of endings, and has a work of separation of 0.43 J/m² for this one", "BN ends, before relaxing and in one cell of its face, in BN, BN at 3.2 Å", "BaAl₂O₄ ends, before relaxing and in one cell of its face, in BaO, Al at 1.7 Å, O₃ at 2.2 Å, Al at 2.7 Å", "BaAl₂O₄ is chiral, and the search may have laid it in either hand"], "other_endings": ["in the same DFT with BaAl₂O₄ ending in Al, O₃ at 0.5 Å, Al at 1.0 Å, BaO at 2.7 Å, which ranks 0.02 J/m² behind: valence offset +0.01 eV, conduction offset +0.12 eV, dipole +0.61 eV and work of separation 0.44 J/m², with a bare ionisation energy of 7.19 eV for BaAl₂O₄ and Al–N nearest across (its joined cell's furthest atom, of N, moved 0.62 Å)"], "bonding": "shortest distance across 1.50 Å (O–B, the film's atom first); contacts within 1.17 times their covalent radii and 0.7 Å of both atoms' shortest: O–B 1.4 per nm² at 1.50 Å, Ba–B 8.5 per nm² at 3.03–3.49 Å, Ba–N 7.1 per nm² at 3.04–3.20 Å", "structure": {"cell_A": [[-2.502, 8.668, 0.0], [-6.256, -6.501, 0.0], [0.0, 0.0, 53.76]], "symbols": "B N B N B N B N B N B N B N B N B N B N B N B N B N B N B N B N B N B N B N B N B N B N B N B N B N B N B N B N B N B N B N B N B N B N B N B N B N B N B N B N B N B N B N B N B N B N B N B N B N B N B N B N B N B N B N B N B N B N B N B N B N B N B N B N B N B N B N B N B N B N B N B N B N B N B N B N B N B N Al O O O Al Ba O Al O O O Al Ba O Al O O O Al Ba O Al O O O Al Ba O Al O O O Al Ba O Al O O O Al Ba O Al O O O Al Ba O Al O O O Al Ba O Al O O O Al Ba O Al O O O Al Ba O Al O O O Al Ba O Al O O O Al Ba O Al O O O Al Ba O Al O O O Al Ba O Al O O O Al Ba O", "substrate_atoms": 156, "positions_from_the_learned_potential_A": [[-4.99, -2.89, 7.15], [-3.74, -3.61, 7.15], [-3.76, -3.62, 10.47], [-5.01, -2.9, 10.47], [-5.0, -2.89, 13.84], [-3.75, -3.61, 13.84], [-3.75, -3.61, 17.07], [-5.0, -2.89, 17.07], [-4.99, -2.88, 20.43], [-3.74, -3.6, 20.42], [-3.71, -3.61, 23.71], [-4.97, -2.88, 23.76], [-6.24, -0.72, 7.15], [-4.99, -1.44, 7.15], [-5.01, -1.45, 10.47], [-6.27, -0.73, 10.47], [-6.26, -0.72, 13.84], [-5.0, -1.44, 13.84], [-5.0, -1.44, 17.07], [-6.26, -0.72, 17.07], [-6.24, -0.71, 20.44], [-4.99, -1.44, 20.43], [-4.99, -1.42, 23.86], [-6.23, -0.75, 24.12], [-7.49, 1.44, 7.15], [-6.24, 0.72, 7.15], [-6.27, 0.71, 10.47], [-7.52, 1.44, 10.47], [-7.51, 1.44, 13.84], [-6.26, 0.72, 13.84], [-6.26, 0.72, 17.07], [-7.51, 1.44, 17.07], [-7.49, 1.45, 20.44], [-6.24, 0.73, 20.45], [-6.23, 0.73, 24.64], [-7.51, 1.47, 24.1], [-3.74, -0.72, 7.15], [-2.49, -1.44, 7.15], [-2.51, -1.45, 10.47], [-3.76, -0.73, 10.47], [-3.75, -0.72, 13.84], [-2.5, -1.44, 13.84], [-2.5, -1.44, 17.07], [-3.75, -0.72, 17.07], [-3.74, -0.72, 20.43], [-2.49, -1.44, 20.42], [-2.49, -1.44, 23.69], [-3.73, -0.71, 23.82], [-4.99, 1.44, 7.15], [-3.74, 0.72, 7.15], [-3.76, 0.71, 10.47], [-5.01, 1.44, 10.47], [-5.0, 1.44, 13.84], [-3.75, 0.72, 13.84], [-3.75, 0.72, 17.07], [-5.0, 1.44, 17.07], [-4.99, 1.45, 20.44], [-3.74, 0.73, 20.43], [-3.74, 0.75, 23.85], [-4.95, 1.47, 24.1], [-6.24, 3.61, 7.15], [-4.99, 2.89, 7.15], [-5.01, 2.88, 10.47], [-6.27, 3.6, 10.47], [-6.26, 3.61, 13.84], [-5.0, 2.89, 13.84], [-5.0, 2.89, 17.07], [-6.26, 3.61, 17.07], [-6.24, 3.62, 20.43], [-4.99, 2.9, 20.44], [-4.98, 2.87, 23.82], [-6.23, 3.62, 23.81], [-2.49, 1.44, 7.15], [-1.23, 0.72, 7.15], [-1.26, 0.71, 10.47], [-2.51, 1.44, 10.47], [-2.5, 1.44, 13.84], [-1.25, 0.72, 13.84], [-1.25, 0.72, 17.07], [-2.5, 1.44, 17.07], [-2.49, 1.45, 20.42], [-1.23, 0.73, 20.42], [-1.23, 0.74, 23.67], [-2.48, 1.46, 23.66], [-3.74, 3.61, 7.15], [-2.49, 2.89, 7.15], [-2.51, 2.88, 10.47], [-3.76, 3.6, 10.47], [-3.75, 3.61, 13.84], [-2.5, 2.89, 13.84], [-2.5, 2.89, 17.07], [-3.75, 3.61, 17.07], [-3.74, 3.62, 20.43], [-2.49, 2.9, 20.42], [-2.46, 2.9, 23.68], [-3.72, 3.62, 23.73], [-4.99, 5.78, 7.15], [-3.74, 5.06, 7.15], [-3.76, 5.05, 10.47], [-5.01, 5.77, 10.47], [-5.0, 5.78, 13.84], [-3.75, 5.06, 13.84], [-3.75, 5.06, 17.07], [-5.0, 5.78, 17.07], [-4.99, 5.79, 20.42], [-3.74, 5.06, 20.42], [-3.72, 5.08, 23.69], [-4.98, 5.79, 23.6], [-6.24, -5.06, 7.15], [-7.49, 2.89, 7.15], [-7.52, 2.88, 10.47], [-6.27, -5.07, 10.47], [-6.26, -5.06, 13.84], [-7.51, 2.89, 13.84], [-7.51, 2.89, 17.07], [-6.26, -5.06, 17.07], [-6.24, -5.05, 20.42], [-7.49, 2.9, 20.43], [-7.48, 2.88, 23.86], [-6.23, -5.05, 23.68], [-1.23, 3.61, 7.15], [-6.24, -3.61, 7.15], [-6.27, -3.62, 10.47], [-1.26, 3.6, 10.47], [-1.25, 3.61, 13.84], [-6.26, -3.61, 13.84], [-6.26, -3.61, 17.07], [-1.25, 3.61, 17.07], [-1.24, 3.62, 20.42], [-6.24, -3.6, 20.42], [-6.23, -3.61, 23.68], [-1.22, 3.63, 23.68], [-2.49, 5.78, 7.15], [-7.49, -1.44, 7.15], [-7.52, -1.45, 10.47], [-2.51, 5.77, 10.47], [-2.5, 5.78, 13.84], [-7.51, -1.44, 13.84], [-7.51, -1.44, 17.07], [-2.5, 5.78, 17.07], [-2.49, 5.78, 20.43], [-7.49, -1.44, 20.43], [-7.46, -1.43, 23.87], [-2.47, 5.79, 23.82], [-1.23, -0.72, 7.15], [-2.49, 7.22, 7.15], [-2.51, 7.21, 10.47], [-1.26, -0.73, 10.47], [-1.25, -0.72, 13.84], [-2.5, 7.22, 13.84], [-2.5, 7.22, 17.07], [-1.25, -0.72, 17.07], [-1.23, -0.72, 20.42], [-2.49, 7.23, 20.43], [-2.45, 7.24, 23.84], [-1.23, -0.71, 23.72], [-3.53, -0.05, 46.61], [-1.16, 3.77, 46.4], [-3.03, 1.54, 46.4], [-6.42, -5.47, 46.4], [-1.45, 2.11, 45.97], [-4.37, 2.84, 44.24], [-1.45, 2.11, 44.22], [-1.45, 2.11, 42.49], [-6.06, -4.01, 42.01], [-2.6, 3.35, 42.01], [-1.94, 0.5, 42.01], [-3.53, -0.05, 41.54], [-4.37, 2.84, 39.8], [-3.54, -0.05, 39.8], [-3.53, -0.05, 38.06], [-1.13, 3.77, 37.59], [-3.04, 1.56, 37.59], [-6.43, -5.49, 37.58], [-1.45, 2.11, 37.11], [-4.37, 2.84, 35.37], [-1.45, 2.11, 35.37], [-1.45, 2.11, 33.63], [-6.06, -4.01, 33.16], [-2.6, 3.35, 33.16], [-1.94, 0.5, 33.16], [-3.53, -0.05, 32.68], [-4.4, 2.8, 30.98], [-3.7, -0.06, 30.95], [-3.58, -0.08, 29.22], [-1.11, 3.7, 28.91], [-3.04, 1.53, 28.82], [-6.45, -5.56, 28.83], [-1.44, 2.08, 28.31], [-4.18, 2.93, 26.74], [-1.44, 2.14, 26.59], [-7.29, 3.56, 46.61], [-2.41, -1.29, 46.4], [-4.28, -3.52, 46.4], [-3.91, 4.65, 46.4], [-5.2, 5.73, 45.97], [-5.62, -2.22, 44.24], [-5.2, 5.72, 44.22], [-5.2, 5.73, 42.49], [-3.56, 6.1, 42.01], [-3.85, -1.71, 42.01], [-5.69, 4.12, 42.01], [-7.29, 3.56, 41.54], [-5.62, -2.22, 39.8], [-7.29, 3.56, 39.8], [-7.29, 3.56, 38.06], [-2.39, -1.29, 37.59], [-4.29, -3.5, 37.59], [-3.92, 4.63, 37.58], [-5.2, 5.73, 37.11], [-5.62, -2.22, 35.37], [-5.2, 5.72, 35.37], [-5.2, 5.73, 33.63], [-3.56, 6.1, 33.16], [-3.85, -1.71, 33.16], [-5.69, 4.12, 33.16], [-7.29, 3.56, 32.68], [-5.62, -2.21, 30.99], [-7.21, 3.42, 30.95], [-7.28, 3.47, 29.21], [-2.4, -1.34, 28.89], [-4.28, -3.56, 28.82], [-3.91, 4.6, 28.85], [-5.2, 5.68, 28.3], [-5.59, -2.5, 26.74], [-5.18, 5.74, 26.58], [-2.28, 5.0, 46.61], [-6.16, 2.33, 46.4], [-8.03, 0.09, 46.4], [-5.16, -0.41, 46.4], [-6.45, 0.67, 45.97], [-3.12, 7.89, 44.24], [-6.45, 0.67, 44.22], [-6.45, 0.67, 42.49], [-4.81, 1.05, 42.01], [-7.6, 1.9, 42.01], [-6.95, -0.94, 42.01], [-2.28, 5.0, 41.54], [-3.12, 7.89, 39.8], [-2.28, 5.0, 39.8], [-2.28, 5.0, 38.06], [-6.14, 2.33, 37.59], [-8.04, 0.11, 37.59], [-5.17, -0.43, 37.58], [-6.45, 0.67, 37.11], [-3.12, 7.89, 35.37], [-6.45, 0.67, 35.37], [-6.45, 0.67, 33.63], [-4.81, 1.05, 33.16], [-7.6, 1.9, 33.16], [-6.95, -0.94, 33.16], [-2.28, 5.0, 32.68], [-3.1, 7.88, 31.01], [-2.2, 5.2, 30.94], [-2.24, 5.02, 29.2], [-6.18, 2.26, 28.54], [-7.99, -0.01, 28.37], [-5.15, -0.44, 28.51], [-6.41, 0.64, 27.9], [-0.9, -0.76, 26.75], [-6.23, 0.75, 26.14]], "relaxed_positions_A": [[-4.99, -2.89, 7.15], [-3.74, -3.61, 7.15], [-3.76, -3.62, 10.47], [-5.01, -2.9, 10.47], [-5.0, -2.89, 13.84], [-3.75, -3.61, 13.84], [-3.75, -3.61, 17.07], [-5.0, -2.89, 17.07], [-4.99, -2.88, 20.41], [-3.74, -3.61, 20.4], [-3.73, -3.62, 23.67], [-4.99, -2.89, 23.7], [-6.24, -0.72, 7.15], [-4.99, -1.44, 7.15], [-5.01, -1.45, 10.47], [-6.27, -0.73, 10.47], [-6.26, -0.72, 13.84], [-5.0, -1.44, 13.84], [-5.0, -1.44, 17.07], [-6.26, -0.72, 17.07], [-6.24, -0.72, 20.42], [-4.99, -1.44, 20.42], [-5.0, -1.43, 23.81], [-6.24, -0.75, 24.09], [-7.49, 1.44, 7.15], [-6.24, 0.72, 7.15], [-6.27, 0.71, 10.47], [-7.52, 1.44, 10.47], [-7.51, 1.44, 13.84], [-6.26, 0.72, 13.84], [-6.26, 0.72, 17.07], [-7.51, 1.44, 17.07], [-7.49, 1.45, 20.42], [-6.24, 0.73, 20.42], [-6.24, 0.72, 24.61], [-7.52, 1.46, 24.08], [-3.74, -0.72, 7.15], [-2.49, -1.44, 7.15], [-2.51, -1.45, 10.47], [-3.76, -0.73, 10.47], [-3.75, -0.72, 13.84], [-2.5, -1.44, 13.84], [-2.5, -1.44, 17.07], [-3.75, -0.72, 17.07], [-3.74, -0.72, 20.41], [-2.49, -1.44, 20.4], [-2.5, -1.45, 23.64], [-3.74, -0.72, 23.78], [-4.99, 1.44, 7.15], [-3.74, 0.72, 7.15], [-3.76, 0.71, 10.47], [-5.01, 1.44, 10.47], [-5.0, 1.44, 13.84], [-3.75, 0.72, 13.84], [-3.75, 0.72, 17.07], [-5.0, 1.44, 17.07], [-4.99, 1.45, 20.42], [-3.74, 0.73, 20.41], [-3.75, 0.74, 23.81], [-4.97, 1.46, 24.06], [-6.24, 3.61, 7.15], [-4.99, 2.89, 7.15], [-5.01, 2.88, 10.47], [-6.27, 3.6, 10.47], [-6.26, 3.61, 13.84], [-5.0, 2.89, 13.84], [-5.0, 2.89, 17.07], [-6.26, 3.61, 17.07], [-6.24, 3.62, 20.41], [-4.99, 2.89, 20.42], [-4.99, 2.87, 23.78], [-6.24, 3.61, 23.79], [-2.49, 1.44, 7.15], [-1.23, 0.72, 7.15], [-1.26, 0.71, 10.47], [-2.51, 1.44, 10.47], [-2.5, 1.44, 13.84], [-1.25, 0.72, 13.84], [-1.25, 0.72, 17.07], [-2.5, 1.44, 17.07], [-2.49, 1.45, 20.4], [-1.24, 0.73, 20.4], [-1.24, 0.73, 23.62], [-2.49, 1.45, 23.61], [-3.74, 3.61, 7.15], [-2.49, 2.89, 7.15], [-2.51, 2.88, 10.47], [-3.76, 3.6, 10.47], [-3.75, 3.61, 13.84], [-2.5, 2.89, 13.84], [-2.5, 2.89, 17.07], [-3.75, 3.61, 17.07], [-3.74, 3.62, 20.41], [-2.49, 2.9, 20.4], [-2.48, 2.89, 23.64], [-3.74, 3.61, 23.69], [-4.99, 5.78, 7.15], [-3.74, 5.06, 7.15], [-3.76, 5.05, 10.47], [-5.01, 5.77, 10.47], [-5.0, 5.78, 13.84], [-3.75, 5.06, 13.84], [-3.75, 5.06, 17.07], [-5.0, 5.78, 17.07], [-4.99, 5.78, 20.41], [-3.74, 5.06, 20.4], [-3.74, 5.07, 23.66], [-4.99, 5.78, 23.55], [-6.24, -5.06, 7.15], [-7.49, 2.89, 7.15], [-7.52, 2.88, 10.47], [-6.27, -5.07, 10.47], [-6.26, -5.06, 13.84], [-7.51, 2.89, 13.84], [-7.51, 2.89, 17.07], [-6.26, -5.06, 17.07], [-6.24, -5.05, 20.4], [-7.49, 2.89, 20.41], [-7.5, 2.87, 23.83], [-6.24, -5.06, 23.64], [-1.23, 3.61, 7.15], [-6.24, -3.61, 7.15], [-6.27, -3.62, 10.47], [-1.26, 3.6, 10.47], [-1.25, 3.61, 13.84], [-6.26, -3.61, 13.84], [-6.26, -3.61, 17.07], [-1.25, 3.61, 17.07], [-1.24, 3.62, 20.4], [-6.24, -3.61, 20.4], [-6.24, -3.62, 23.63], [-1.23, 3.62, 23.64], [-2.49, 5.78, 7.15], [-7.49, -1.44, 7.15], [-7.52, -1.45, 10.47], [-2.51, 5.77, 10.47], [-2.5, 5.78, 13.84], [-7.51, -1.44, 13.84], [-7.51, -1.44, 17.07], [-2.5, 5.78, 17.07], [-2.49, 5.78, 20.41], [-7.49, -1.44, 20.41], [-7.47, -1.44, 23.83], [-2.48, 5.78, 23.8], [-1.23, -0.72, 7.15], [-2.49, 7.22, 7.15], [-2.51, 7.21, 10.47], [-1.26, -0.73, 10.47], [-1.25, -0.72, 13.84], [-2.5, 7.22, 13.84], [-2.5, 7.22, 17.07], [-1.25, -0.72, 17.07], [-1.24, -0.72, 20.4], [-2.49, 7.23, 20.42], [-2.46, 7.23, 23.8], [-1.24, -0.72, 23.68], [-3.52, -0.04, 46.59], [-1.15, 3.78, 46.37], [-3.02, 1.55, 46.37], [-6.41, -5.46, 46.38], [-1.44, 2.12, 45.95], [-4.36, 2.84, 44.22], [-1.44, 2.12, 44.2], [-1.44, 2.12, 42.46], [-6.05, -4.0, 41.99], [-2.59, 3.36, 41.99], [-1.93, 0.51, 41.98], [-3.52, -0.04, 41.51], [-4.36, 2.84, 39.77], [-3.53, -0.04, 39.77], [-3.52, -0.04, 38.04], [-1.12, 3.78, 37.56], [-3.03, 1.57, 37.56], [-6.42, -5.48, 37.56], [-1.44, 2.12, 37.09], [-4.36, 2.84, 35.35], [-1.44, 2.12, 35.35], [-1.44, 2.12, 33.61], [-6.05, -4.0, 33.14], [-2.59, 3.36, 33.13], [-1.93, 0.51, 33.13], [-3.52, -0.04, 32.66], [-4.39, 2.8, 30.93], [-3.7, -0.05, 30.93], [-3.57, -0.08, 29.19], [-1.1, 3.71, 28.9], [-3.03, 1.54, 28.8], [-6.44, -5.55, 28.81], [-1.43, 2.09, 28.3], [-4.16, 2.95, 26.69], [-1.43, 2.16, 26.58], [-7.28, 3.57, 46.59], [-2.4, -1.28, 46.37], [-4.27, -3.51, 46.37], [-3.9, 4.66, 46.38], [-5.19, 5.73, 45.95], [-5.61, -2.21, 44.22], [-5.19, 5.73, 44.2], [-5.19, 5.73, 42.46], [-3.55, 6.11, 41.99], [-3.84, -1.7, 41.99], [-5.68, 4.12, 41.98], [-7.28, 3.57, 41.51], [-5.61, -2.21, 39.77], [-7.28, 3.57, 39.77], [-7.28, 3.57, 38.04], [-2.37, -1.28, 37.56], [-4.28, -3.49, 37.56], [-3.91, 4.63, 37.56], [-5.19, 5.73, 37.09], [-5.61, -2.21, 35.35], [-5.19, 5.73, 35.35], [-5.19, 5.73, 33.61], [-3.55, 6.11, 33.14], [-3.84, -1.7, 33.13], [-5.68, 4.12, 33.13], [-7.28, 3.57, 32.66], [-5.61, -2.2, 30.95], [-7.2, 3.42, 30.92], [-7.27, 3.47, 29.18], [-2.38, -1.33, 28.87], [-4.28, -3.55, 28.8], [-3.9, 4.6, 28.84], [-5.19, 5.69, 28.28], [-5.59, -2.49, 26.7], [-5.15, 5.75, 26.56], [-2.27, 5.01, 46.59], [-6.15, 2.33, 46.37], [-8.02, 0.1, 46.37], [-5.15, -0.4, 46.38], [-6.44, 0.68, 45.95], [-3.11, 7.9, 44.22], [-6.44, 0.67, 44.2], [-6.44, 0.68, 42.46], [-4.8, 1.06, 41.99], [-7.59, 1.91, 41.99], [-6.94, -0.93, 41.98], [-2.27, 5.01, 41.51], [-3.11, 7.9, 39.77], [-2.27, 5.01, 39.77], [-2.27, 5.01, 38.04], [-6.13, 2.33, 37.56], [-8.03, 0.12, 37.56], [-5.16, -0.42, 37.56], [-6.44, 0.68, 37.09], [-3.11, 7.9, 35.35], [-6.44, 0.68, 35.35], [-6.44, 0.68, 33.61], [-4.8, 1.06, 33.14], [-7.59, 1.91, 33.13], [-6.94, -0.93, 33.13], [-2.27, 5.01, 32.66], [-3.09, 7.89, 30.97], [-2.18, 5.22, 30.92], [-2.23, 5.02, 29.18], [-6.17, 2.27, 28.51], [-7.98, -0.02, 28.33], [-5.14, -0.44, 28.49], [-6.4, 0.64, 27.87], [-0.88, -0.75, 26.7], [-6.22, 0.74, 26.11]], "largest_force_eV_per_A": 0.063}, "run_times": ["structure search with the learned potential PET-MAD and D3 (261 atoms): 1,485 s on 16 vCPUs (AMD EPYC).", "r²SCAN+rVV10 potentials and edges of a bulk crystal in our DFT code, 2 runs (4 to 14 atoms): 3 to 6 s each on 16 vCPUs (AMD EPYC).", "HSE06 band edges of a bulk crystal in our DFT code, 2 runs (4 to 14 atoms): 4 to 11 s each on 16 vCPUs (AMD EPYC).", "r²SCAN+rVV10 relaxation of a slab in our DFT code, 5 runs (105 to 261 atoms): 31 to 443 s each on 16 vCPUs (AMD EPYC, Intel Xeon).", "r²SCAN+rVV10 single point of a slab in our DFT code, 5 runs (105 to 261 atoms): 64 to 348 s each on 16 vCPUs (AMD EPYC, Intel Xeon)."]}